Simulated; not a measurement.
{"material": "P4/mmm NbIr(100) on P4/nmm BiOF(001)", "family": "metals on semiconductors and insulators", "design": {"substrate": "BiOF", "film": "NbIr", "fit": 1}, "method": "One abrupt interface between two stoichiometric slabs in vacuum, at 0 K, with the film strained to the substrate. Indices are on the axes of each space group's standard setting. Each crystal was relaxed beforehand in r²SCAN+rVV10 in VASP. The learned potential PET-MAD ranked its faces and endings, and with D3 chose the arrangement, and but for magnetic metals and some other magnets set the film's thinning and inner displacements and each slab's far face, which DFT holds as they are. r²SCAN+rVV10 in our DFT code (PAW, 480 eV, dipole correction) relaxed up to 6 Å on each side of the interface, and the same atoms of each slab alone, for up to three pairs of endings. The values are those of the pair with the highest work of separation less the cost of its two cuts, which is the potential's less what the bare slabs gain in DFT. Band edges are those of the unstrained bulk crystals in HSE06, plus any spin–orbit shift, lined up by the atoms' potentials in each slab's middle, and followed to the interface along any field there. The spin–orbit shifts of BiOF are HSE06's own, on that build. They're how far the whole zone's edges move, against the mean potential, when the coupling is turned on.", "check_against_measurements": {"summary": "The barriers were compared with published measurements on 249 pairs, whatever face was measured and with a pair's two barriers related by its measured gap, and were 0.45 eV off for electrons and 0.53 for holes (root mean square), with the largest misses on wide gaps. Their differences between two substrates under one metal beat predicting none, though for electrons only narrowly without the gaps of over 5 eV, but those between two metals on one substrate didn't: they were 0.44 eV off against 0.38, though 70% of those measured at 0.2 eV or more had the right sign. The works were compared with those of 62 pairs, mostly from liquid drops on ceramics or glass and then raised by 28% (the median by which the solid metals' calculated surface energies exceed their liquids' measured surface tensions), and were 0.76 J/m² too high on average, most of all on nitrides, SiC and diamond, and their differences were worse than predicting none (1.04 against 0.54 J/m²). The dipole is unchecked. Where two metals' barriers were calculated to differ by 0.65 eV or more, the measured difference was typically a third of that, so a ranking of metals is the calculation's, and may not hold in real contacts. The 25 electron barriers that were calculated at 0.6 eV or less, with 1.5 eV or more for holes, were 0.5 eV too low on average. About a fifth of the library was added after this comparison: most of its magnets, ordered alloys and semimetals, every crystal of over 24 atoms, and those with Pr, Nd or a noble gas. Eleven electron barriers with those metals, seven of them Cr's, were then 0.77 eV off, or 0.43 without Cr on BN, which was 2.2 eV too low. Three more were stopped unfinished.", "properties": {"electron barrier": {"bar": "missed, with an error in a change of substrate of 0.63 eV, against a bar of 0.40 and 1.31 for predicting no change", "least_change_taken_as_resolved": "0.65 eV"}, "hole barrier": {"bar": "missed, with an error in a change of substrate of 0.80 eV, against a bar of 0.40 and 1.71 for predicting no change", "least_change_taken_as_resolved": "0.8 eV"}}, "failed": {"a barrier's change between two metals on one substrate": "an error of 0.44 eV, against a bar of 0.40 and 0.38 for predicting no change", "work of separation": "an error in a change of 1.04 J/m², against a bar of 0.45 and 0.54 for predicting no change"}}, "known_limit": "Against measurements of liquid metals on crystals with a gap, this method's works of separation did worse than predicting no change. They are those of ideal, clean faces, and can be many times the measured ones, above all on diamond, SiC and nitrides.", "warnings": ["Nothing tests how far the two crystals would react in time, or whether this interface could be grown. Other faces, endings or oxygen contents can give very different values."], "caution": "Some of these results are doubtful; see the notes after them.", "substrate": {"formula": "BiOF", "space_group": "P4/nmm", "lattice_lengths_A": [3.729, 3.729, 6.179], "face": "(001)", "cells_in_the_ending": 1, "outer_planes_before_relaxing": "F, Bi at 0.8 Å, O₂ at 2.1 Å", "on_the_relaxed_bare_face": "each element's outermost atom lies at a depth of 0.0 Å for F, 0.8 Å for Bi and 2.1 Å for O", "hse06_gap_eV": 4.09, "r2scan_rvv10_gap_without_spin_orbit_coupling_eV": 3.78, "spin_orbit_coupling_included": true, "bare_ionisation_energy_eV": 7.49, "bare_electron_affinity_eV": 3.4}, "film": {"formula": "NbIr", "space_group": "P4/mmm", "lattice_lengths_A": [2.853, 2.853, 3.857], "face": "(100)", "cells_in_the_ending": 1, "outer_planes_before_relaxing": "Nb, Ir at 1.4 Å, Nb at 2.9 Å", "on_the_relaxed_bare_face": "each element's outermost atom lies at a depth of 0.0 Å for Nb and 1.3 Å for Ir", "note": "The lattice lengths are the unstrained crystal's, and the bare levels the strained film's.", "bare_work_function_eV": 4.09}, "fit": "4 cells of NbIr(100) on 3 of BiOF(001), with [001] along [100], in 41.7 Å² and 94 atoms; the film is strained by −2.0% and −3.3% in the plane and +2.7% along its normal", "values": {"electron_barrier_eV": 2.14, "hole_barrier_eV": 1.94, "work_of_separation_J_per_m2": 2.37, "shortest_distance_across_A": 2.12, "interface_dipole_eV": -1.45}, "standard_errors": {}, "definitions": {"electron_barrier_eV": "The substrate's conduction edge less the Fermi level.", "hole_barrier_eV": "The Fermi level less the substrate's valence edge.", "work_of_separation_J_per_m2": "The energy to part the interface into two relaxed slabs, with the film still strained.", "shortest_distance_across_A": "The shortest distance between an atom of the substrate and one of the film.", "interface_dipole_eV": "How far joining raises the film's levels against the substrate's, from where a common vacuum level puts them."}, "search": ["the learned potential PET-MAD, with D3's dispersion, relaxed 32 placings of 2 pairs of endings, and has a work of separation of 2.57 J/m² for this one", "BiOF ends, before relaxing and in one cell of its face, in F, Bi at 0.8 Å, O₂ at 2.1 Å", "NbIr ends, before relaxing and in one cell of its face, in Nb, Ir at 1.4 Å, Nb at 2.9 Å", "NbIr's (100) is (110) on the fcc-like axes that are often used for it"], "other_endings": ["in the same DFT with NbIr ending in Ir, Nb at 1.4 Å, Ir at 2.9 Å, which ranks 1.18 J/m² behind: electron barrier 0.93 eV, hole barrier 3.15 eV, dipole +0.33 eV and work of separation 1.20 J/m², with a bare work function of 4.66 eV for NbIr and Ir–F nearest across (its joined cell's furthest atom, of F, moved 0.62 Å)"], "bonding": "shortest distance across 2.12 Å (Nb–F, the film's atom first); contacts within 1.17 times their covalent radii and 0.7 Å of both atoms' shortest: Nb–F 14.4 per nm² at 2.12–2.16 Å, Ir–Bi 2.4 per nm² at 3.36 Å", "structure": {"cell_A": [[3.729, 0.0, 0.0], [0.0, 11.187, 0.0], [0.0, 0.0, 46.08]], "symbols": "F Bi O O Bi F F Bi O O Bi F F Bi O O Bi F F Bi O O Bi F F Bi O O Bi F F Bi O O Bi F F Bi O O Bi F F Bi O O Bi F F Bi O O Bi F Ir Nb Ir Nb Ir Nb Ir Nb Ir Nb Ir Nb Ir Nb Ir Nb Ir Nb Ir Nb Ir Nb Ir Nb Ir Nb Ir Nb Ir Nb Ir Nb Ir Nb Ir Nb Ir Nb Ir Nb", "substrate_atoms": 54, "positions_from_the_learned_potential_A": [[2.0, 0.17, 7.03], [3.63, 1.75, 7.85], [3.71, 11.16, 9.16], [1.84, 1.85, 9.16], [1.82, 11.13, 10.44], [0.05, 1.94, 11.32], [1.86, 0.0, 13.2], [0.0, 1.86, 14.05], [0.0, 0.0, 15.35], [1.86, 1.86, 15.35], [1.86, 0.0, 16.64], [0.0, 1.86, 17.49], [1.94, 10.87, 19.3], [3.72, 2.08, 20.49], [3.72, 11.14, 21.56], [1.86, 1.77, 21.66], [1.86, 11.12, 22.68], [3.73, 0.82, 24.44], [2.0, 3.9, 7.03], [3.63, 5.47, 7.85], [3.71, 3.71, 9.16], [1.84, 5.58, 9.16], [1.82, 3.67, 10.44], [0.05, 5.67, 11.32], [1.86, 3.73, 13.2], [0.0, 5.59, 14.05], [0.0, 3.73, 15.35], [1.86, 5.59, 15.35], [1.86, 3.73, 16.64], [0.0, 5.59, 17.49], [1.87, 3.73, 19.51], [3.72, 5.38, 20.49], [3.72, 3.73, 21.83], [1.86, 5.69, 21.66], [1.87, 3.73, 23.98], [3.73, 6.63, 24.44], [2.0, 7.63, 7.03], [3.63, 9.2, 7.85], [3.71, 7.44, 9.16], [1.84, 9.3, 9.16], [1.82, 7.4, 10.44], [0.05, 9.4, 11.32], [1.86, 7.46, 13.2], [0.0, 9.32, 14.05], [0.0, 7.46, 15.35], [1.86, 9.32, 15.35], [1.86, 7.46, 16.64], [0.0, 9.32, 17.49], [1.95, 7.78, 19.3], [3.65, 9.32, 20.02], [3.73, 7.51, 21.56], [1.87, 9.32, 21.46], [1.86, 7.52, 22.68], [0.0, 9.32, 24.45], [1.86, 9.32, 39.05], [3.72, 7.93, 37.85], [1.86, 9.32, 36.28], [3.73, 7.93, 34.81], [1.86, 9.33, 33.35], [0.0, 7.93, 31.89], [1.86, 9.32, 30.44], [3.73, 7.91, 29.0], [1.86, 9.32, 27.48], [0.0, 7.95, 26.11], [1.86, 0.93, 39.05], [3.72, 10.72, 37.85], [1.86, 0.93, 36.28], [3.73, 10.72, 34.81], [1.86, 0.94, 33.35], [0.0, 10.72, 31.89], [1.86, 0.95, 30.43], [3.73, 10.74, 29.0], [1.86, 0.91, 27.46], [0.0, 10.69, 26.11], [1.86, 3.73, 39.05], [3.72, 2.33, 37.85], [1.86, 3.73, 36.28], [3.73, 2.33, 34.81], [1.86, 3.73, 33.35], [0.0, 2.34, 31.89], [1.86, 3.73, 30.4], [0.0, 2.36, 28.93], [1.87, 3.73, 27.33], [0.0, 2.3, 25.97], [1.86, 6.53, 39.05], [3.72, 5.13, 37.85], [1.86, 6.53, 36.28], [3.73, 5.13, 34.81], [1.86, 6.53, 33.35], [0.0, 5.13, 31.89], [1.86, 6.51, 30.43], [0.0, 5.11, 28.93], [1.86, 6.54, 27.46], [0.0, 5.15, 25.97]], "relaxed_positions_A": [[2.0, 0.17, 7.03], [3.63, 1.75, 7.85], [3.71, 11.16, 9.16], [1.84, 1.85, 9.16], [1.82, 11.13, 10.44], [0.05, 1.94, 11.32], [1.86, 0.0, 13.2], [0.0, 1.86, 14.05], [0.0, 0.0, 15.35], [1.86, 1.86, 15.35], [1.86, 0.0, 16.64], [0.0, 1.86, 17.49], [1.94, 10.88, 19.32], [3.73, 2.07, 20.47], [3.73, 11.15, 21.55], [1.87, 1.76, 21.65], [1.86, 11.12, 22.67], [3.73, 0.81, 24.47], [2.0, 3.9, 7.03], [3.63, 5.47, 7.85], [3.71, 3.71, 9.16], [1.84, 5.58, 9.16], [1.82, 3.67, 10.44], [0.05, 5.67, 11.32], [1.86, 3.73, 13.2], [0.0, 5.59, 14.05], [0.0, 3.73, 15.35], [1.86, 5.59, 15.35], [1.86, 3.73, 16.64], [0.0, 5.59, 17.49], [1.87, 3.73, 19.51], [3.73, 5.39, 20.47], [3.73, 3.73, 21.81], [1.86, 5.7, 21.65], [1.86, 3.73, 24.02], [3.73, 6.65, 24.47], [2.0, 7.63, 7.03], [3.63, 9.2, 7.85], [3.71, 7.44, 9.16], [1.84, 9.3, 9.16], [1.82, 7.4, 10.44], [0.05, 9.4, 11.32], [1.86, 7.46, 13.2], [0.0, 9.32, 14.05], [0.0, 7.46, 15.35], [1.86, 9.32, 15.35], [1.86, 7.46, 16.64], [0.0, 9.32, 17.49], [1.94, 7.77, 19.31], [3.66, 9.32, 20.0], [3.73, 7.5, 21.55], [1.87, 9.32, 21.46], [1.86, 7.53, 22.67], [-0.0, 9.32, 24.48], [1.86, 9.32, 39.07], [3.72, 7.92, 37.86], [1.86, 9.32, 36.29], [3.73, 7.92, 34.82], [1.86, 9.32, 33.36], [-0.0, 7.92, 31.9], [1.86, 9.32, 30.48], [3.73, 7.91, 29.05], [1.86, 9.32, 27.53], [-0.0, 7.95, 26.14], [1.86, 0.93, 39.07], [3.72, 10.72, 37.86], [1.86, 0.93, 36.29], [3.73, 10.72, 34.82], [1.86, 0.93, 33.36], [-0.0, 10.72, 31.9], [1.86, 0.95, 30.47], [3.73, 10.73, 29.05], [1.86, 0.92, 27.51], [-0.0, 10.7, 26.14], [1.86, 3.73, 39.07], [3.72, 2.33, 37.86], [1.86, 3.73, 36.29], [3.73, 2.33, 34.82], [1.86, 3.73, 33.36], [-0.0, 2.33, 31.9], [1.86, 3.73, 30.43], [-0.0, 2.34, 28.95], [1.86, 3.73, 27.38], [-0.0, 2.3, 25.99], [1.86, 6.52, 39.07], [3.72, 5.13, 37.86], [1.86, 6.52, 36.29], [3.73, 5.13, 34.82], [1.86, 6.53, 33.36], [-0.0, 5.13, 31.9], [1.86, 6.51, 30.47], [-0.0, 5.12, 28.95], [1.86, 6.54, 27.51], [-0.0, 5.16, 25.99]], "largest_force_eV_per_A": 0.031}, "notes_on_the_results": {"warnings": ["The joined cell has rearranged, moving an atom of F in BiOF by 1.3 Å, and another search could end elsewhere.", "The crystals have begun to react or mix, and the values include that. These atoms have lost at least half of their shortest bonds to their own crystal, and are bonded to the other: 1 Bi of BiOF (from O to Nb).", "The comparison with measurements had no search of the whole zone, and took every spin–orbit shift from r²SCAN, so it doesn't test how the edges of BiOF are found here."]}, "run_times": ["structure search with the learned potential PET-MAD and D3 (94 atoms): 312 s on 16 vCPUs (AMD EPYC).", "r²SCAN+rVV10 potentials and edges of a bulk crystal in our DFT code (6 atoms): 4 s on 16 vCPUs (AMD EPYC).", "HSE06 band edges of a bulk crystal in our DFT code (6 atoms): 6 s on 16 vCPUs (AMD EPYC).", "r²SCAN+rVV10 relaxation of a slab in our DFT code, 5 runs (40 to 94 atoms): 22 to 667 s each on 16 vCPUs (AMD EPYC).", "r²SCAN+rVV10 single point of a slab in our DFT code, 5 runs (40 to 94 atoms): 35 to 342 s each on 16 vCPUs (AMD EPYC, Intel Xeon).", "HSE06 band edges of BiOF, at listed points and over the zone, in our DFT code (6 atoms): 12 s on 16 vCPUs (AMD EPYC).", "HSE06 band edges of BiOF over the zone, without and with spin–orbit coupling, each started from r²SCAN, in our DFT code (6 atoms): 38 s on 16 vCPUs (Intel Xeon)."]}